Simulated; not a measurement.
{"material": "P3₁21 GaPO₄(10-12) on F-43m NdPdBi(110)", "family": "junctions of semiconductors and insulators", "design": {"substrate": "NdPdBi", "film": "GaPO4", "fit": 1}, "method": "One abrupt interface between two stoichiometric slabs in vacuum, at 0 K, with the film strained to the substrate. Indices are on the axes of each space group's standard setting. Each crystal was relaxed beforehand in r²SCAN+rVV10 in VASP. The learned potential PET-MAD ranked its faces and endings, and with D3 chose the arrangement, and but for magnetic metals and some other magnets set the film's thinning and inner displacements and each slab's far face, which DFT holds as they are. r²SCAN+rVV10 in our DFT code (PAW, 480 eV, dipole correction) relaxed up to 6 Å on each side of the interface, and the same atoms of each slab alone, for up to three pairs of endings. The values are those of the pair with the highest work of separation less the cost of its two cuts, which is the potential's less what the bare slabs gain in DFT. Band edges are those of the unstrained bulk crystals in HSE06, plus any spin–orbit shift from r²SCAN in VASP, lined up by the atoms' potentials in each slab's middle, and followed to the interface along any field there.", "check_against_measurements": {"summary": "The valence offsets were compared with published measurements on 103 pairs, whatever face was measured, and the conduction offsets on 40, many of them derived from measured gaps. They were 0.91 and 0.93 eV off (root mean square). Half of the valence offsets were within 0.38 eV, but 19 missed by over 1 eV, and the worst by 3.9 eV. Sorted afterwards, those with a face that is said to be made neutral by a partly filled plane, or with a warning of a field, did no better than predicting no change, and those with a gap of over 6 eV were about 1.2 eV off. The work and the dipole are unchecked. About a fifth of the library was added after this comparison: most of its magnets, ordered alloys and semimetals, every crystal of over 24 atoms, and those with Pr, Nd or a noble gas.", "properties": {"valence offset": {"bar": "missed, with a mean error in a change of 0.92 eV, against a bar of 0.35 and 1.76 for predicting no change", "least_change_taken_as_resolved": "0.95 eV"}, "conduction offset": {"bar": "missed, with a mean error in a change of 0.70 eV, against a bar of 0.35 and 1.42 for predicting no change", "least_change_taken_as_resolved": "0.95 eV"}}}, "warnings": ["Spin–orbit coupling may close or invert NdPdBi's gap, which these edges don't allow for, so they may be out by a few tenths of an eV.", "The 4f electrons of Nd are held in the core, as for a trivalent atom, by pslibrary's PAW files with an added f projector that was set by agreement with VASP.", "In real NdPdBi, 4f levels can lie inside this gap, which may then be narrower, and neither code has them.", "Nothing tests how far the two crystals would react in time, or whether this interface could be grown. Other faces, endings or oxygen contents can give very different values."], "caution": "Some of these results are doubtful; see the notes after them.", "substrate": {"formula": "NdPdBi", "space_group": "F-43m", "lattice_lengths_A": [6.797, 6.797, 6.797], "face": "(110)", "cells_in_the_ending": 1, "outer_planes_before_relaxing": "NdPdBi, NdPdBi at 2.4 Å", "on_the_relaxed_bare_face": "each element's outermost atom lies at a depth of 0.0 Å for Bi, 0.2 Å for Nd and 0.3 Å for Pd", "hse06_gap_eV": 0.21, "r2scan_rvv10_gap_without_spin_orbit_coupling_eV": 0.22, "spin_orbit_coupling_included": true, "bare_ionisation_energy_eV": 3.49, "bare_electron_affinity_eV": 3.28}, "film": {"formula": "GaPO4", "space_group": "P3_121", "lattice_lengths_A": [4.842, 4.842, 11.032], "face": "(10-12)", "cells_in_the_ending": 1, "outer_planes_before_relaxing": "O, GaPO₃ at 1.3 Å, O₂ at 1.5 Å, GaP at 2.0 Å", "on_the_relaxed_bare_face": "each element's outermost atom lies at a depth of 0.0 Å for O, 0.7 Å for P and 1.3 Å for Ga", "note": "The lattice lengths are the unstrained crystal's, and the bare levels the strained film's.", "hse06_gap_eV": 6.71, "r2scan_rvv10_gap_without_spin_orbit_coupling_eV": 5.38, "spin_orbit_coupling_included": true, "bare_ionisation_energy_eV": 11.0, "bare_electron_affinity_eV": 4.29}, "fit": "1 cell of GaPO₄(10-12) on 2 of NdPdBi(110), with [1-210] along [1-10], in 65.3 Å² and 168 atoms; the film is strained by −0.8% and −1.9% in the plane and +1.0% along its normal", "values": {"valence_offset_eV": -4.35, "conduction_offset_eV": 2.15, "work_of_separation_J_per_m2": 1.88, "shortest_distance_across_A": 2.32, "interface_dipole_eV": 3.16, "alignment": "straddling (type I), with the lower conduction edge in NdPdBi and the higher valence edge in NdPdBi"}, "standard_errors": {}, "definitions": {"valence_offset_eV": "The film's valence edge less the substrate's.", "conduction_offset_eV": "The film's conduction edge less the substrate's.", "work_of_separation_J_per_m2": "The energy to part the interface into two relaxed slabs, with the film still strained.", "shortest_distance_across_A": "The shortest distance between an atom of the substrate and one of the film.", "interface_dipole_eV": "How far joining raises the film's levels against the substrate's, from where a common vacuum level puts them."}, "search": ["the learned potential PET-MAD, with D3's dispersion, relaxed 32 placings, and has a work of separation of 2.08 J/m² for this one", "NdPdBi ends, before relaxing and in one cell of its face, in NdPdBi, NdPdBi at 2.4 Å", "GaPO₄ ends, before relaxing and in one cell of its face, in O, GaPO₃ at 1.3 Å, O₂ at 1.5 Å, GaP at 2.0 Å", "GaPO₄ is chiral, and the search may have laid it in either hand", "the potential has no spin, and was given La in place of Nd"], "other_endings": [], "bonding": "shortest distance across 2.32 Å (O–Nd, the film's atom first); contacts within 1.17 times their covalent radii and 0.7 Å of both atoms' shortest: O–Nd 9.2 per nm² at 2.32–2.75 Å, O–Pd 1.5 per nm² at 2.38 Å, Ga–Pd 1.5 per nm² at 2.39 Å, Ga–Bi 1.5 per nm² at 2.81 Å", "structure": {"cell_A": [[4.806, 0.0, 0.0], [0.0, 13.593, 0.0], [0.0, 0.0, 57.6]], "symbols": "Nd Pd Bi Nd Pd Bi Nd Pd Bi Nd Pd Bi Nd Pd Bi Nd Pd Bi Nd Pd Bi Nd Pd Bi Nd Pd Bi Nd Pd Bi Nd Pd Bi Nd Pd Bi Nd Pd Bi Nd Pd Bi Nd Pd Bi Nd Pd Bi Nd Pd Bi Nd Pd Bi Nd Pd Bi Nd Pd Bi O O P Ga O O O O Ga P O O O O Ga P O O O O P Ga O O O O Ga P O O O O Ga P O O O O P Ga O O O O Ga P O O O O Ga P O O O O P Ga O O O O Ga P O O O O Ga P O O O O P Ga O O O O Ga P O O O O Ga P O O O O P Ga O O O O Ga P O O O O Ga P O O", "substrate_atoms": 60, "positions_from_the_learned_potential_A": [[2.4, 3.41, 6.99], [0.0, 5.11, 7.18], [2.4, 0.02, 6.9], [4.81, 13.58, 9.37], [2.4, 1.71, 9.4], [4.8, 3.36, 9.42], [2.4, 3.4, 11.85], [0.0, 5.1, 11.85], [2.4, 0.0, 11.85], [0.0, 0.0, 14.25], [2.4, 1.7, 14.25], [0.0, 3.4, 14.25], [2.4, 3.4, 16.65], [0.0, 5.1, 16.65], [2.4, 0.0, 16.65], [0.0, 0.0, 19.06], [2.4, 1.7, 19.06], [0.0, 3.4, 19.06], [2.4, 3.4, 21.46], [0.0, 5.1, 21.46], [2.4, 0.0, 21.46], [0.0, 0.0, 23.86], [2.4, 1.7, 23.86], [0.0, 3.4, 23.86], [2.43, 3.37, 26.64], [0.04, 5.13, 26.31], [2.4, 0.21, 26.36], [1.95, 12.41, 29.55], [4.59, 0.86, 28.44], [4.71, 3.51, 29.11], [2.4, 10.21, 6.99], [0.0, 11.91, 7.18], [2.4, 6.82, 6.9], [4.81, 6.79, 9.37], [2.4, 8.51, 9.4], [4.8, 10.16, 9.42], [2.4, 10.19, 11.85], [0.0, 11.89, 11.85], [2.4, 6.8, 11.85], [0.0, 6.8, 14.25], [2.4, 8.5, 14.25], [0.0, 10.19, 14.25], [2.4, 10.19, 16.65], [0.0, 11.89, 16.65], [2.4, 6.8, 16.65], [0.0, 6.8, 19.06], [2.4, 8.5, 19.06], [0.0, 10.19, 19.06], [2.4, 10.19, 21.46], [0.0, 11.89, 21.46], [2.4, 6.8, 21.46], [0.0, 6.8, 23.86], [2.4, 8.5, 23.86], [0.0, 10.19, 23.86], [2.39, 10.51, 26.01], [4.78, 12.28, 26.79], [2.42, 6.8, 26.21], [0.02, 6.88, 28.79], [2.35, 8.87, 28.1], [4.73, 10.15, 28.48], [0.73, 2.1, 50.7], [0.14, 13.03, 49.48], [0.09, 2.58, 49.47], [1.56, 9.81, 48.52], [0.24, 4.19, 49.36], [2.01, 11.19, 49.58], [3.38, 2.36, 49.27], [0.11, 8.81, 48.98], [4.39, 4.88, 47.91], [1.25, 12.35, 48.83], [0.71, 2.11, 48.1], [2.72, 8.61, 47.79], [2.32, 13.17, 48.08], [4.35, 6.67, 47.84], [2.38, 1.41, 48.11], [4.19, 8.18, 47.8], [0.67, 11.29, 47.61], [2.74, 4.45, 47.27], [0.05, 8.69, 46.49], [2.84, 1.73, 46.33], [2.12, 5.0, 46.0], [4.56, 11.75, 46.07], [2.15, 6.52, 46.02], [4.62, 13.55, 45.98], [0.6, 4.55, 46.06], [2.87, 11.13, 45.78], [1.15, 7.85, 45.28], [3.68, 0.96, 45.32], [2.79, 4.45, 44.74], [0.64, 10.99, 44.64], [4.57, 1.99, 44.59], [2.29, 9.05, 44.56], [4.53, 3.81, 44.55], [2.11, 10.57, 44.56], [2.79, 0.2, 44.31], [0.25, 6.94, 43.99], [2.66, 11.1, 43.23], [0.39, 4.23, 42.91], [4.51, 7.46, 42.66], [2.12, 0.62, 42.67], [4.69, 8.98, 42.66], [2.17, 2.44, 42.63], [3.04, 7.03, 42.57], [0.41, 0.09, 42.4], [3.63, 10.26, 41.93], [1.27, 3.46, 41.92], [0.41, 6.84, 41.45], [3.04, 13.48, 41.27], [2.17, 4.48, 41.22], [4.69, 11.54, 41.19], [2.12, 6.3, 41.17], [4.51, 13.06, 41.19], [0.39, 2.69, 40.94], [2.66, 9.43, 40.62], [0.26, 13.59, 39.86], [2.79, 6.72, 39.54], [2.11, 9.94, 39.29], [4.53, 3.11, 39.3], [2.28, 11.47, 39.29], [4.57, 4.93, 39.25], [0.64, 9.52, 39.2], [2.82, 2.57, 39.03], [1.23, 12.75, 38.55], [3.67, 5.95, 38.55], [2.82, 9.33, 38.08], [0.64, 2.38, 37.9], [4.57, 6.97, 37.85], [2.29, 0.43, 37.82], [4.53, 8.79, 37.8], [2.11, 1.96, 37.81], [2.79, 5.18, 37.56], [0.25, 11.91, 37.25], [2.66, 2.49, 36.49], [0.39, 9.21, 36.17], [4.51, 12.43, 35.92], [2.12, 5.6, 35.93], [4.69, 0.37, 35.92], [2.17, 7.42, 35.88], [3.04, 12.04, 35.87], [0.42, 5.09, 35.55], [3.59, 1.63, 35.18], [1.29, 8.46, 35.19], [0.44, 11.82, 34.71], [3.01, 4.83, 34.53], [2.21, 9.46, 34.48], [4.66, 2.9, 34.46], [2.15, 11.28, 34.49], [4.48, 4.42, 34.39], [0.41, 7.73, 34.14], [2.42, 0.92, 33.91], [0.16, 4.87, 33.01], [3.1, 11.85, 33.05], [1.88, 1.34, 32.55], [4.58, 8.28, 32.56], [2.21, 2.8, 32.27], [4.76, 10.07, 32.31], [0.37, 1.07, 32.44], [2.86, 7.83, 32.19], [1.06, 4.1, 31.59], [3.8, 11.19, 31.86], [2.54, 0.48, 31.4], [0.65, 7.29, 31.22], [4.68, 12.25, 31.13], [2.38, 5.43, 31.6], [4.35, 0.66, 30.82], [2.17, 6.87, 31.22], [2.73, 10.7, 30.9], [2.58, 7.03, 29.75]], "relaxed_positions_A": [[2.4, 3.41, 6.99], [0.0, 5.11, 7.18], [2.4, 0.02, 6.9], [4.81, 13.58, 9.37], [2.4, 1.71, 9.4], [4.8, 3.36, 9.42], [2.4, 3.4, 11.85], [0.0, 5.1, 11.85], [2.4, 0.0, 11.85], [0.0, 0.0, 14.25], [2.4, 1.7, 14.25], [0.0, 3.4, 14.25], [2.4, 3.4, 16.65], [0.0, 5.1, 16.65], [2.4, 0.0, 16.65], [0.0, 0.0, 19.06], [2.4, 1.7, 19.06], [0.0, 3.4, 19.06], [2.4, 3.4, 21.46], [0.0, 5.1, 21.46], [2.4, 0.0, 21.46], [0.0, 0.0, 23.86], [2.4, 1.7, 23.86], [0.0, 3.4, 23.86], [2.44, 3.35, 26.57], [0.05, 5.13, 26.25], [2.41, 0.16, 26.32], [1.8, 12.43, 29.44], [4.33, 0.75, 28.37], [4.79, 3.45, 28.92], [2.4, 10.21, 6.99], [0.0, 11.91, 7.18], [2.4, 6.82, 6.9], [4.81, 6.79, 9.37], [2.4, 8.51, 9.4], [4.8, 10.16, 9.42], [2.4, 10.19, 11.85], [0.0, 11.89, 11.85], [2.4, 6.8, 11.85], [0.0, 6.8, 14.25], [2.4, 8.5, 14.25], [0.0, 10.19, 14.25], [2.4, 10.19, 16.65], [0.0, 11.89, 16.65], [2.4, 6.8, 16.65], [0.0, 6.8, 19.06], [2.4, 8.5, 19.06], [0.0, 10.19, 19.06], [2.4, 10.19, 21.46], [0.0, 11.89, 21.46], [2.4, 6.8, 21.46], [0.0, 6.8, 23.86], [2.4, 8.5, 23.86], [0.0, 10.19, 23.86], [2.41, 10.44, 26.05], [4.82, 12.18, 26.53], [2.41, 6.78, 26.18], [-0.02, 6.86, 28.71], [2.36, 8.73, 28.15], [4.76, 10.05, 28.34], [0.68, 2.02, 50.6], [0.09, 12.95, 49.39], [0.04, 2.49, 49.38], [1.51, 9.73, 48.43], [0.19, 4.11, 49.27], [1.96, 11.11, 49.49], [3.32, 2.28, 49.18], [0.05, 8.73, 48.89], [4.33, 4.8, 47.82], [1.19, 12.27, 48.73], [0.66, 2.03, 48.01], [2.66, 8.53, 47.7], [2.26, 13.09, 47.99], [4.29, 6.59, 47.75], [2.33, 1.33, 48.02], [4.14, 8.1, 47.7], [0.62, 11.21, 47.52], [2.69, 4.37, 47.18], [-0.0, 8.61, 46.4], [2.79, 1.65, 46.23], [2.07, 4.92, 45.91], [4.51, 11.67, 45.98], [2.1, 6.44, 45.93], [4.56, 13.47, 45.89], [0.55, 4.47, 45.97], [2.81, 11.05, 45.69], [1.09, 7.77, 45.19], [3.62, 0.88, 45.23], [2.74, 4.37, 44.65], [0.59, 10.91, 44.55], [4.52, 1.91, 44.5], [2.23, 8.97, 44.47], [4.47, 3.73, 44.45], [2.05, 10.49, 44.47], [2.74, 0.12, 44.22], [0.2, 6.86, 43.9], [2.6, 11.02, 43.14], [0.33, 4.15, 42.82], [4.46, 7.37, 42.57], [2.07, 0.54, 42.58], [4.63, 8.9, 42.57], [2.11, 2.36, 42.54], [2.99, 6.95, 42.48], [0.36, 0.0, 42.31], [3.57, 10.18, 41.83], [1.22, 3.38, 41.83], [0.36, 6.76, 41.36], [2.99, 13.4, 41.18], [2.12, 4.4, 41.13], [4.63, 11.46, 41.1], [2.07, 6.22, 41.08], [4.46, 12.98, 41.1], [0.33, 2.61, 40.84], [2.6, 9.34, 40.53], [0.2, 13.51, 39.77], [2.74, 6.64, 39.45], [2.05, 9.86, 39.2], [4.47, 3.03, 39.21], [2.23, 11.39, 39.2], [4.51, 4.85, 39.16], [0.59, 9.44, 39.11], [2.76, 2.49, 38.94], [1.17, 12.67, 38.46], [3.62, 5.87, 38.46], [2.76, 9.25, 37.99], [0.59, 2.3, 37.81], [4.52, 6.89, 37.76], [2.23, 0.35, 37.73], [4.47, 8.71, 37.71], [2.05, 1.88, 37.72], [2.74, 5.1, 37.47], [0.2, 11.83, 37.16], [2.6, 2.41, 36.39], [0.33, 9.13, 36.08], [4.46, 12.35, 35.83], [2.07, 5.52, 35.84], [4.63, 0.29, 35.83], [2.11, 7.34, 35.79], [2.98, 11.95, 35.78], [0.36, 5.02, 35.48], [3.53, 1.54, 35.07], [1.24, 8.38, 35.1], [0.39, 11.74, 34.63], [2.96, 4.74, 34.46], [2.17, 9.38, 34.41], [4.62, 2.82, 34.43], [2.1, 11.21, 34.38], [4.44, 4.34, 34.31], [0.36, 7.66, 34.05], [2.33, 0.85, 33.84], [0.12, 4.77, 32.93], [3.06, 11.76, 32.96], [1.81, 1.27, 32.47], [4.52, 8.18, 32.46], [2.19, 2.72, 32.18], [4.71, 9.96, 32.24], [0.29, 1.08, 32.36], [2.79, 7.76, 32.11], [1.01, 4.0, 31.47], [3.83, 11.15, 31.78], [2.45, 0.38, 31.34], [0.59, 7.18, 31.13], [4.83, 12.21, 31.24], [2.32, 5.34, 31.57], [4.29, 0.52, 30.74], [2.12, 6.77, 31.15], [2.82, 10.78, 30.71], [2.55, 6.92, 29.69]], "largest_force_eV_per_A": 0.044}, "notes_on_the_results": {"warnings": ["Alone, the slab of GaPO₄ has states deep in its gap, as a face that isn't fully reconstructed does. Its bare levels, the dipole and the work may therefore be far from a real surface's, and so may the line-up where the crystals hardly bond.", "The joined cell has next to no gap in r²SCAN, so the offsets depend on how the states there are filled.", "The joined cell has rearranged, moving an atom of Nd in NdPdBi by 2.3 Å, and another search could end elsewhere.", "Alone, the slab of GaPO₄ has rearranged, moving an atom of Ga by 1.4 Å. Its bare levels are that slab's, and the work is measured against it."]}, "run_times": ["structure search with the learned potential PET-MAD and D3 (168 atoms): 848 s on 16 vCPUs (AMD EPYC).", "r²SCAN+rVV10 potentials and edges of a bulk crystal in our DFT code, 2 runs (3 to 18 atoms): 4 to 11 s each on 16 vCPUs (AMD EPYC).", "HSE06 band edges of a bulk crystal in our DFT code (3 atoms): 20 s on 16 vCPUs (AMD EPYC).", "HSE06 band edges of a bulk crystal in our DFT code (18 atoms): 16 s on 16 vCPUs (AMD EPYC).", "r²SCAN+rVV10 relaxation of a slab in our DFT code, 3 runs (60 to 168 atoms): 172 to 1,047 s each on 16 vCPUs (AMD EPYC, Intel Xeon).", "r²SCAN+rVV10 single point of a slab in our DFT code, 3 runs (60 to 168 atoms): 73 to 633 s each on 16 vCPUs (AMD EPYC, Intel Xeon)."]}